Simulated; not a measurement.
{"material": "Cmc2₁ Cs₂Se₃(110) on R3m Sb₂TeSe₂(0001)", "family": "junctions of semiconductors and insulators", "design": {"substrate": "Sb2TeSe2", "film": "Cs2Se3", "fit": 1}, "method": "One abrupt interface between two stoichiometric slabs in vacuum, at 0 K, with the film strained to the substrate. Indices are on the axes of each space group's standard setting. Each crystal was relaxed beforehand in r²SCAN+rVV10 in VASP. The learned potential PET-MAD ranked its faces and endings, and with D3 chose the arrangement, and but for magnetic metals and some other magnets set the film's thinning and inner displacements and each slab's far face, which DFT holds as they are. r²SCAN+rVV10 in our DFT code (PAW, 480 eV, dipole correction) relaxed up to 6 Å on each side of the interface, and the same atoms of each slab alone, for up to three pairs of endings. The values are those of the pair with the highest work of separation less the cost of its two cuts, which is the potential's less what the bare slabs gain in DFT. Band edges are those of the unstrained bulk crystals in HSE06, plus any spin–orbit shift, lined up by the atoms' potentials in each slab's middle, and followed to the interface along any field there. The spin–orbit shifts of Sb₂TeSe₂ are HSE06's own, on that build. They're how far the whole zone's edges move, against the mean potential, when the coupling is turned on. The spin–orbit shifts of Cs₂Se₃ are from r²SCAN in VASP. A bare slab's levels follow its field only until a band edge reaches the Fermi level, but the dipole follows it all the way, as the joined cell's levels do.", "check_against_measurements": {"summary": "The valence offsets were compared with published measurements on 103 pairs, whatever face was measured, and the conduction offsets on 40, many of them derived from measured gaps. They were 0.91 and 0.93 eV off (root mean square). Half of the valence offsets were within 0.38 eV, but 19 missed by over 1 eV, and the worst by 3.9 eV. Sorted afterwards, those with a face that is said to be made neutral by a partly filled plane, or with a warning of a field, did no better than predicting no change, and those with a gap of over 6 eV were about 1.2 eV off. The work and the dipole are unchecked. About a fifth of the library was added after this comparison: most of its magnets, ordered alloys and semimetals, every crystal of over 24 atoms, and those with Pr, Nd or a noble gas.", "properties": {"valence offset": {"bar": "missed, with a mean error in a change of 0.92 eV, against a bar of 0.35 and 1.76 for predicting no change", "least_change_taken_as_resolved": "0.95 eV"}, "conduction offset": {"bar": "missed, with a mean error in a change of 0.70 eV, against a bar of 0.35 and 1.42 for predicting no change", "least_change_taken_as_resolved": "0.95 eV"}}}, "known_limit": "Our DFT code often warns that a k-mesh, which is shifted off Γ, lacks the crystal's symmetry. For 107 bulk crystals with that warning, the HSE06 gaps were within 0.1 eV of VASP's. Its effect on the slabs is untested.", "warnings": ["Nothing tests how far the two crystals would react in time, or whether this interface could be grown. Other faces, endings or oxygen contents can give very different values."], "caution": "Some of these results are doubtful; see the notes after them.", "substrate": {"formula": "Sb2TeSe2", "space_group": "R3m", "lattice_lengths_A": [4.113, 4.113, 29.757], "face": "(0001)", "cells_in_the_ending": 1, "outer_planes_before_relaxing": "Te, Sb at 1.8 Å", "on_the_relaxed_bare_face": "each element's outermost atom lies at a depth of 0.0 Å for Te, 1.8 Å for Sb and 3.6 Å for Se", "hse06_gap_eV": 0.33, "r2scan_rvv10_gap_without_spin_orbit_coupling_eV": 0.57, "spin_orbit_coupling_included": true, "bare_ionisation_energy_eV": null, "bare_electron_affinity_eV": null}, "film": {"formula": "Cs2Se3", "space_group": "Cmc2_1", "lattice_lengths_A": [7.955, 11.486, 8.168], "face": "(110)", "cells_in_the_ending": 1, "outer_planes_before_relaxing": "CsSe, Se at 1.4 Å, CsSe at 2.2 Å", "on_the_relaxed_bare_face": "each element's outermost atom lies at a depth of 0.0 Å for Se and 0.1 Å for Cs", "note": "The lattice lengths are the unstrained crystal's, and the bare levels the strained film's.", "hse06_gap_eV": 1.64, "r2scan_rvv10_gap_without_spin_orbit_coupling_eV": 1.02, "spin_orbit_coupling_included": true, "bare_ionisation_energy_eV": 4.21, "bare_electron_affinity_eV": 2.57}, "fit": "1 cell of Cs₂Se₃(110) on 4 of Sb₂TeSe₂(0001), with [1-10] along [10-10], in 58.6 Å² and 100 atoms; the film is strained by +2.0% and +0.7% in the plane and −0.9% along its normal", "values": {"valence_offset_eV": 0.12, "conduction_offset_eV": 1.43, "work_of_separation_J_per_m2": 0.24, "shortest_distance_across_A": 3.32, "interface_dipole_eV": -0.62, "alignment": "between types I and II, as the two valence edges are nearly level"}, "standard_errors": {"valence_offset_eV": 0.12, "conduction_offset_eV": 0.12, "interface_dipole_eV": 0.12}, "definitions": {"valence_offset_eV": "The film's valence edge less the substrate's.", "conduction_offset_eV": "The film's conduction edge less the substrate's.", "work_of_separation_J_per_m2": "The energy to part the interface into two relaxed slabs, with the film still strained.", "shortest_distance_across_A": "The shortest distance between an atom of the substrate and one of the film.", "interface_dipole_eV": "How far joining raises the film's levels against the substrate's, from where a common vacuum level puts them.", "standard_errors": "Rough allowances for tied endings, a field in a slab, charge in r²SCAN's bands or a semimetal's gap on the k-mesh. They aren't statistical, and leave out the method's own error."}, "search": ["the learned potential PET-MAD, with D3's dispersion, relaxed 32 placings, and has a work of separation of 0.26 J/m² for this one", "Sb₂TeSe₂ ends, before relaxing and in one cell of its face, in Te, Sb at 1.8 Å", "Cs₂Se₃ ends, before relaxing and in one cell of its face, in CsSe, Se at 1.4 Å, CsSe at 2.2 Å"], "other_endings": [], "bonding": "shortest distance across 3.32 Å (Se–Te, the film's atom first); contacts within 1.17 times their covalent radii and 0.7 Å of both atoms' shortest: Cs–Te 5.1 per nm² at 3.80–3.99 Å", "structure": {"cell_A": [[0.0, 7.125, 0.0], [-8.227, 0.0, 0.0], [0.0, 0.0, 69.12]], "symbols": "Se Sb Se Sb Te Se Sb Se Sb Te Se Sb Se Sb Te Se Sb Se Sb Te Se Sb Se Sb Te Se Sb Se Sb Te Se Sb Se Sb Te Se Sb Se Sb Te Se Sb Se Sb Te Se Sb Se Sb Te Se Sb Se Sb Te Se Sb Se Sb Te Cs Se Se Cs Se Se Cs Se Se Cs Cs Se Se Cs Se Se Cs Se Se Cs Cs Se Se Cs Se Se Cs Se Se Cs Cs Se Se Cs Se Se Cs Se Se Cs", "substrate_atoms": 60, "positions_from_the_learned_potential_A": [[-4.11, 2.37, 7.37], [-2.05, 3.56, 8.87], [-2.05, 1.19, 10.7], [-4.11, 2.37, 12.55], [-4.11, 0.0, 14.32], [-2.06, 1.19, 17.3], [-4.11, 2.37, 18.81], [-4.11, 0.0, 20.62], [-2.06, 1.19, 22.47], [-4.11, 2.37, 24.24], [-4.11, 0.0, 27.22], [-2.06, 1.19, 28.73], [-4.1, 2.37, 30.55], [-0.0, 7.08, 32.4], [-2.05, 1.2, 34.13], [-6.17, 5.94, 7.37], [-4.11, 7.12, 8.87], [-4.11, 4.75, 10.7], [-6.17, 5.94, 12.55], [-6.17, 3.56, 14.32], [-4.11, 4.75, 17.3], [-6.17, 5.94, 18.81], [-6.17, 3.56, 20.62], [-4.11, 4.75, 22.47], [-6.17, 5.94, 24.24], [-6.17, 3.56, 27.22], [-4.11, 4.75, 28.73], [-6.18, 5.93, 30.55], [-2.04, 3.54, 32.4], [-4.13, 4.76, 34.13], [-8.22, 2.37, 7.37], [-6.17, 3.56, 8.87], [-6.16, 1.19, 10.7], [-8.23, 2.37, 12.55], [-8.23, 0.0, 14.32], [-6.17, 1.19, 17.3], [-0.0, 2.37, 18.81], [-8.23, 0.0, 20.62], [-6.17, 1.19, 22.47], [-8.23, 2.37, 24.24], [-8.23, 0.0, 27.22], [-6.17, 1.19, 28.73], [-0.02, 2.36, 30.54], [-4.11, 0.02, 32.37], [-6.17, 1.17, 34.18], [-2.05, 5.94, 7.37], [-8.22, 7.12, 8.87], [-8.22, 4.75, 10.7], [-2.06, 5.94, 12.55], [-2.06, 3.56, 14.32], [-8.23, 4.75, 17.3], [-2.06, 5.94, 18.81], [-2.06, 3.56, 20.62], [-8.23, 4.75, 22.47], [-2.06, 5.94, 24.24], [-2.06, 3.56, 27.22], [-0.0, 4.75, 28.73], [-2.05, 5.97, 30.53], [-6.2, 3.57, 32.44], [-0.01, 4.74, 34.2], [-7.96, 0.65, 61.68], [-6.99, 4.18, 61.75], [-5.6, 2.87, 60.36], [-1.86, 4.0, 59.7], [-2.71, 0.46, 59.51], [-6.95, 2.23, 58.51], [-5.85, 5.87, 58.48], [-1.37, 6.92, 57.65], [-2.76, 5.39, 56.44], [-4.03, 1.84, 56.29], [-8.14, 3.3, 55.3], [-6.87, 6.87, 55.15], [-5.49, 5.34, 53.94], [-1.75, 6.47, 53.18], [-2.78, 2.98, 53.01], [-6.86, 4.66, 52.1], [-5.86, 1.18, 51.93], [-1.4, 2.3, 51.18], [-2.76, 0.77, 49.96], [-4.03, 4.34, 49.8], [-8.14, 5.81, 48.82], [-6.87, 2.25, 48.67], [-5.49, 0.72, 47.45], [-1.75, 1.85, 46.69], [-2.78, 5.48, 46.52], [-6.86, 0.04, 45.62], [-5.86, 3.68, 45.45], [-1.4, 4.8, 44.7], [-2.76, 3.28, 43.47], [-4.03, 6.85, 43.32], [-8.14, 1.19, 42.33], [-6.87, 4.75, 42.18], [-5.49, 3.23, 40.97], [-1.73, 4.29, 40.16], [-2.85, 0.74, 40.18], [-6.9, 2.48, 39.2], [-6.05, 6.05, 38.67], [-1.43, 0.21, 38.35], [-2.74, 5.94, 36.94], [-3.94, 2.39, 37.22]], "relaxed_positions_A": [[-4.11, 2.37, 7.37], [-2.05, 3.56, 8.87], [-2.05, 1.19, 10.7], [-4.11, 2.37, 12.55], [-4.11, 0.0, 14.32], [-2.06, 1.19, 17.3], [-4.11, 2.37, 18.81], [-4.11, 0.0, 20.62], [-2.06, 1.19, 22.47], [-4.11, 2.37, 24.24], [-4.11, 0.0, 27.22], [-2.06, 1.19, 28.73], [-4.11, 2.37, 30.57], [-0.0, 7.09, 32.37], [-2.04, 1.16, 34.17], [-6.17, 5.94, 7.37], [-4.11, 7.12, 8.87], [-4.11, 4.75, 10.7], [-6.17, 5.94, 12.55], [-6.17, 3.56, 14.32], [-4.11, 4.75, 17.3], [-6.17, 5.94, 18.81], [-6.17, 3.56, 20.62], [-4.11, 4.75, 22.47], [-6.17, 5.94, 24.24], [-6.17, 3.56, 27.22], [-4.11, 4.75, 28.73], [-6.17, 5.93, 30.59], [-2.05, 3.51, 32.43], [-4.13, 4.77, 34.17], [-8.22, 2.37, 7.37], [-6.17, 3.56, 8.87], [-6.16, 1.19, 10.7], [-8.23, 2.37, 12.55], [-8.23, 0.0, 14.32], [-6.17, 1.19, 17.3], [0.0, 2.37, 18.81], [-8.23, 0.0, 20.62], [-6.17, 1.19, 22.47], [-8.23, 2.37, 24.24], [-8.23, 0.0, 27.22], [-6.17, 1.19, 28.73], [-0.01, 2.35, 30.57], [-4.11, 0.02, 32.38], [-6.18, 1.16, 34.19], [-2.05, 5.94, 7.37], [-8.22, 7.12, 8.87], [-8.22, 4.75, 10.7], [-2.06, 5.94, 12.55], [-2.06, 3.56, 14.32], [-8.23, 4.75, 17.3], [-2.06, 5.94, 18.81], [-2.06, 3.56, 20.62], [-8.23, 4.75, 22.47], [-2.06, 5.94, 24.24], [-2.06, 3.56, 27.22], [0.0, 4.75, 28.73], [-2.05, 5.95, 30.57], [-6.19, 3.57, 32.45], [-0.01, 4.74, 34.22], [-7.97, 0.64, 61.65], [-7.0, 4.18, 61.72], [-5.61, 2.86, 60.33], [-1.87, 3.99, 59.67], [-2.73, 0.45, 59.48], [-6.96, 2.22, 58.48], [-5.86, 5.86, 58.45], [-1.38, 6.91, 57.62], [-2.77, 5.38, 56.41], [-4.04, 1.83, 56.26], [-8.16, 3.29, 55.27], [-6.88, 6.86, 55.12], [-5.5, 5.34, 53.91], [-1.76, 6.46, 53.15], [-2.79, 2.97, 52.98], [-6.87, 4.65, 52.07], [-5.87, 1.17, 51.9], [-1.41, 2.29, 51.15], [-2.77, 0.76, 49.93], [-4.04, 4.33, 49.77], [-8.16, 5.8, 48.79], [-6.88, 2.24, 48.64], [-5.5, 0.72, 47.42], [-1.76, 1.84, 46.66], [-2.79, 5.47, 46.49], [-6.87, 0.04, 45.59], [-5.87, 3.67, 45.42], [-1.41, 4.8, 44.67], [-2.77, 3.27, 43.44], [-4.04, 6.84, 43.29], [-8.16, 1.18, 42.3], [-6.88, 4.74, 42.15], [-5.52, 3.22, 40.93], [-1.73, 4.28, 40.16], [-2.84, 0.73, 40.15], [-6.93, 2.49, 39.14], [-6.03, 6.07, 38.73], [-1.4, 0.22, 38.35], [-2.71, 5.96, 36.92], [-3.91, 2.41, 37.23]], "largest_force_eV_per_A": 0.011}, "notes_on_the_results": {"warnings": ["The slab of Sb₂TeSe₂ carries a field, by which its levels are put 0.77 eV lower at the interface than in its middle. The values are less sure for that.", "In the slab of Sb₂TeSe₂, the elements' potentials have shifted from the bulk's by amounts that differ by 0.33 eV, and their mean places its edges.", "Spin–orbit coupling may close or invert Sb₂TeSe₂'s gap, so its edges may be out by a few tenths of an eV.", "The comparison with measurements had no search of the whole zone, and took every spin–orbit shift from r²SCAN, so it doesn't test how the edges of Sb₂TeSe₂ are found here."], "why_null": "Values of bare_ionisation_energy_eV and bare_electron_affinity_eV that aren't known to be sound are left out."}, "run_times": ["structure search with the learned potential PET-MAD and D3 (100 atoms): 292 s on 16 vCPUs (AMD EPYC).", "r²SCAN+rVV10 potentials and edges of a bulk crystal in our DFT code, 2 runs (5 to 10 atoms): 6 to 11 s each on 16 vCPUs (AMD EPYC, Intel Xeon).", "HSE06 band edges of a bulk crystal in our DFT code, 2 runs (5 to 10 atoms): 21 to 37 s each on 16 vCPUs (Intel Xeon).", "r²SCAN+rVV10 relaxation of a slab in our DFT code, 3 runs (40 to 100 atoms): 21 to 280 s each on 16 vCPUs (AMD EPYC).", "r²SCAN+rVV10 single point of a slab in our DFT code, 3 runs (40 to 100 atoms): 74 to 717 s each on 16 vCPUs (AMD EPYC).", "HSE06 band edges of Sb₂TeSe₂, at listed points and over the zone, in our DFT code (5 atoms): 22 s on 16 vCPUs (Intel Xeon).", "HSE06 band edges of Sb₂TeSe₂ over the zone, without and with spin–orbit coupling, each started from r²SCAN, in our DFT code (5 atoms): 251 s on 16 vCPUs (Intel Xeon).", "HSE06 band edges of Cs₂Se₃, at listed points and over the zone, in our DFT code (10 atoms): 18 s on 16 vCPUs (AMD EPYC)."]}